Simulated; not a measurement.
{"series": "Single impacts of an atom at 25 eV on bare Ru(0001), along the normal, aimed at point 1 of an evenly scattered sequence", "what_changes": "the projectile", "about": "These values are gathered from the members' own records, and the series may have further members that aren't given here. A pair of members is compared in the methods that have both. The methods disagree on it if two put it in opposite orders, each by more than any stated margin, and it's otherwise too close to tell if one is within that margin. Signs are counted likewise. A percentage is null where the mean size is within the margin. Agreement between methods doesn't show that they're right.", "quantities": [{"quantity": "the share of its energy that the projectile takes away, in %", "methods_and_checks": [{"for": ["H", "O", "F", "Cl"], "about": "Each value is from one trajectory of a neutral atom into a slab at rest, by Born–Oppenheimer dynamics in VASP in the functional that is named. It hasn't been checked against measurements. The periodic cells are small, which can change what leaves and the damage. Such cells were tested against much larger ones with Ar, on a learned potential. Where either cell lost an atom off its top, both lost as many in about 70%. The counts of broken bonds differed by 28% of their mean. Bonds are judged by distance."}, {"for": ["Ar", "Kr"], "about": "Each value is from one trajectory of a neutral atom into a slab at rest, by Born–Oppenheimer dynamics in VASP in the functional that is named. In r²SCAN this method passed our check against measured scattering and trapping of noble gases on Pt and W, which doesn't test damage or sputtering. The periodic cells are small, which can change what leaves and the damage. Such cells were tested against much larger ones with Ar, on a learned potential. Where either cell lost an atom off its top, both lost as many in about 70%. The counts of broken bonds differed by 28% of their mean. Bonds are judged by distance."}], "members": [{"member": "H", "note": "In r²SCAN: The H is reflected, and keeps 23.89 eV (95.6% of its energy). Nothing else leaves within 77 fs. No bond is left broken or new. The share leaves out the H's loss to the metal's electrons, which may well be the larger.", "r²SCAN": 95.6}, {"member": "O", "note": "In r²SCAN: The O hasn't left by the end, when it's 3.9 Å above the host's top, with 16.0 eV of kinetic energy. It's going up, with 1.6 eV along the normal. Nothing leaves within 79 fs. The computing time ran out before the impact was over, so the slab wasn't relaxed. The run in r²SCAN was stopped early, at 79 fs. Its own record lists a doubt."}, {"member": "F", "note": "In r²SCAN: The F is reflected, and keeps 14.74 eV (59.0% of its energy). Nothing else leaves within 129 fs. No bond is left broken or new.", "r²SCAN": 59.0}, {"member": "Cl", "note": "In r²SCAN: The Cl is reflected, and keeps 10.03 eV (40.1% of its energy). Nothing else leaves within 156 fs. No bond is left broken or new.", "r²SCAN": 40.1}, {"member": "Ar", "note": "In r²SCAN: The Ar is reflected, and keeps 11.47 eV (45.9% of its energy). Nothing else leaves within 304 fs. No bond is left broken or new.", "r²SCAN": 45.9}, {"member": "Kr", "note": "In r²SCAN: The Kr is reflected, and keeps 4.98 eV (19.9% of its energy). Nothing else leaves within 580 fs. No bond is left broken or new.", "r²SCAN": 19.9}]}, {"quantity": "the projectile's greatest depth beneath the host's highest atom, in Å", "methods_and_checks": [{"for": ["H", "O", "F", "Cl"], "about": "Each value is from one trajectory of a neutral atom into a slab at rest, by Born–Oppenheimer dynamics in VASP in the functional that is named. It hasn't been checked against measurements."}, {"for": ["Ar", "Kr"], "about": "Each value is from one trajectory of a neutral atom into a slab at rest, by Born–Oppenheimer dynamics in VASP in the functional that is named. In r²SCAN this method passed our check against measured scattering and trapping of noble gases on Pt and W, which doesn't test damage or sputtering."}], "members": [{"member": "H", "r²SCAN": 1.25}, {"member": "O", "note": "The run in r²SCAN was stopped early, at 79 fs. Its own record lists a doubt.", "r²SCAN": -0.65}, {"member": "F", "r²SCAN": -0.79}, {"member": "Cl", "r²SCAN": -0.96}, {"member": "Ar", "r²SCAN": -1.09}, {"member": "Kr", "r²SCAN": -1.11}]}, {"quantity": "the greatest kinetic energy of any of the slab's atoms, in eV", "methods_and_checks": [{"for": ["H", "O", "F", "Cl"], "about": "Each value is from one trajectory of a neutral atom into a slab at rest, by Born–Oppenheimer dynamics in VASP in the functional that is named. It hasn't been checked against measurements."}, {"for": ["Ar", "Kr"], "about": "Each value is from one trajectory of a neutral atom into a slab at rest, by Born–Oppenheimer dynamics in VASP in the functional that is named. In r²SCAN this method passed our check against measured scattering and trapping of noble gases on Pt and W, which doesn't test damage or sputtering."}], "members": [{"member": "H", "r²SCAN": 0.73}, {"member": "O", "note": "The run in r²SCAN was stopped early, at 79 fs. Its own record lists a doubt.", "r²SCAN": 6.26}, {"member": "F", "r²SCAN": 7.63}, {"member": "Cl", "r²SCAN": 10.34}, {"member": "Ar", "r²SCAN": 9.31}, {"member": "Kr", "r²SCAN": 11.17}]}, {"quantity": "the potential energy at the step with the greatest force on the projectile, in eV", "methods_and_checks": ["Single points in VASP on structures from one r²SCAN trajectory for each member, counted from the slab at rest and the projectile far away. All the methods share those structures, and what an impact leaves is partly chance, so their agreement doesn't make a jump between members a trend. No such energy has been checked against a measurement."], "members": [{"member": "H", "r²SCAN": 18.39, "r²SCAN+rVV10": 18.37, "PBEsol": 18.37, "RPBE": 18.79}, {"member": "O", "note": "The run in r²SCAN was stopped early, at 79 fs. Its own record lists a doubt.", "r²SCAN": 12.62, "r²SCAN+rVV10": 12.49, "PBEsol": 11.83, "RPBE": 13.42}, {"member": "F", "r²SCAN": 13.91, "r²SCAN+rVV10": 13.78, "PBEsol": 13.11, "RPBE": 14.62}, {"member": "Cl", "r²SCAN": 12.87, "r²SCAN+rVV10": 12.64, "PBEsol": 12.06, "RPBE": 13.76}, {"member": "Ar", "r²SCAN": 15.62, "r²SCAN+rVV10": 15.39, "PBEsol": 14.8, "RPBE": 16.46}, {"member": "Kr", "r²SCAN": 12.9, "r²SCAN+rVV10": 12.62, "PBEsol": 12.09, "RPBE": 13.77}], "agreement": {"margin": 0.2, "all methods": {"on_each_member's_sign": {"agree": 6, "disagree": 0}, "on_each_pair's_order": {"agree": 12, "disagree": 0, "too_close_to_tell": 3}}, "r²SCAN+rVV10 against r²SCAN": {"on_each_member's_sign": {"agree": 6, "disagree": 0}, "on_each_pair's_order": {"agree": 12, "disagree": 0, "too_close_to_tell": 3}, "mean_difference": -0.17, "mean_absolute_difference_as_percent_of_the_mean_size": 1.2, "mean_absolute_difference_in_changes_between_members_as_percent_of_their_mean_size": 4.5}, "PBEsol against r²SCAN": {"on_each_member's_sign": {"agree": 6, "disagree": 0}, "on_each_pair's_order": {"agree": 14, "disagree": 0, "too_close_to_tell": 1}, "mean_difference": -0.675, "mean_absolute_difference_as_percent_of_the_mean_size": 4.7, "mean_absolute_difference_in_changes_between_members_as_percent_of_their_mean_size": 10.7}, "RPBE against r²SCAN": {"on_each_member's_sign": {"agree": 6, "disagree": 0}, "on_each_pair's_order": {"agree": 14, "disagree": 0, "too_close_to_tell": 1}, "mean_difference": 0.752, "mean_absolute_difference_as_percent_of_the_mean_size": 5.2, "mean_absolute_difference_in_changes_between_members_as_percent_of_their_mean_size": 7.8}}}]}